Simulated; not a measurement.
{"formula": "K4HfS4", "space_group": "P-1", "property": "band gap", "method": {"name": "HSE06, without phonons or spin–orbit coupling, but for the values that name the coupling", "program": "dft", "known_error": "In our tests on crystals other than halides to which it gave 4 to 6 eV, HSE06 missed 14 measured band gaps by 0.4 eV on average, nearly always too narrow, and 28 edges of absorption by as much, either way."}, "notes": ["HSE06's band edges were sought on its k-mesh, at points where the ground state's bands lie at or near their edges, and where its own levels pointed to a narrower gap. So a place that symmetry doesn't fix is usually taken from those bands, and is only rough.", "The change that spin–orbit coupling makes to the gap is from HSE06 made self-consistent with it.", "Coordinates of k are in the reciprocal axes of the conventional cell."], "structure": {"cell": {"a": 7.538, "b": 7.901, "c": 10.595, "alpha": 74.2, "beta": 82.62, "gamma": 68.95}, "sites": [["K", "2i", 0.2114, 0.0074, 0.0612], ["K", "2i", 0.2153, 0.7201, 0.443], ["K", "2i", 0.2797, 0.5391, 0.8612], ["K", "2i", 0.2708, 0.0488, 0.652], ["Hf", "2i", 0.2397, 0.3457, 0.2548], ["S", "2i", 0.0453, 0.1531, 0.3196], ["S", "2i", 0.0458, 0.6664, 0.1707], ["S", "2i", 0.4226, 0.3153, 0.4306], ["S", "2i", 0.4715, 0.2209, 0.0987]], "relaxed_in": "r²SCAN+rVV10", "starting_structure": "a guess, made by putting other elements into another crystal's structure, and relaxing or resizing it with learned potentials"}, "values": {"band_gap_eV": 4.12, "gap_type": "indirect", "valence_top_at": "near k = (−0.44, 0.14, 0.24)", "conduction_bottom_at": "Γ", "least_direct_gap_eV": 4.17, "least_direct_gap_at": "Γ", "band_gap_with_spin_orbit_eV": 4.12, "least_direct_gap_with_spin_orbit_eV": 4.17}, "ground_state": {"method": "r²SCAN+rVV10", "program": "dft", "energy_above_hull_meV_per_atom": 0, "band_gap_eV": 3.5, "band_gap_with_spin_orbit_eV": 3.5, "magnetic_order": "none"}, "run_times": {"this_property": ["HSE06 single point with band energies, 2 runs (18 atoms): 10 s (8 k-points, bands at 1 k-point) and 40 s (12 k-points, bands at 7 k-points) on 16 vCPUs.", "HSE06+SOC single point with band energies (18 atoms, 8 k-points, bands at 1 k-point): 93 s on 32 vCPUs (Intel Xeon).", "Together these used 63 vCPU-minutes."]}}